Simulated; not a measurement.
{"formula": "Y2TiMoO8", "space_group": "I-4", "property": "Raman spectrum", "method": {"name": "harmonic modes at Γ, from force constants, Born charges and Raman tensors by perturbation theory in r²SCAN, with Placzek's formula for a powder's areas at 532 nm and 300 K, off resonance", "program": "The DFT code, with our own scripts for the modes, their symmetries and their areas", "known_error": "In our tests on 40 insulators, half of 110 measured Raman lines were met within 1.4%, and nine in ten within 7%; the line of largest area was the one that is measured strongest in 8 of 10 crystals (whose spectra we took from memory), and no efficiency was set against a measured one."}, "notes": ["Strongest means of largest area. Widths aren't calculated, and a narrow line may stand taller.", "Only a few kinds of bond are examined in naming a mode's motion, so it may also stretch others.", "Stability away from Γ wasn't calculated.", "The remaining notes are on the crystal's structure and ground state.", "The gap in r²SCAN is typically 20 to 30% too narrow, by our tests."], "caution": "Some of these results are doubtful; see the notes after them.", "values": {"lines_allowed_by_symmetry": 24, "strongest_line_cm-1": 882, "strongest_line_percent_of_area": 42, "strongest_line_efficiency_1e-9_per_cm_per_sr": 850, "total_efficiency_1e-9_per_cm_per_sr": 2000, "lines": [{"frequency_cm-1": 106, "symmetry": "B", "area_percent_of_strongest": 21, "kinetic_energy_and_motion": "Mo 51%, O 27%, Y 17%"}, {"frequency_cm-1": 135, "symmetry": "E", "area_percent_of_strongest": 5, "kinetic_energy_and_motion": "O 55%, Mo 24%, Y 19%"}, {"frequency_cm-1": 166, "symmetry": "E", "area_percent_of_strongest": "<1", "kinetic_energy_and_motion": "Y 57%, O 39%"}, {"frequency_cm-1": 196, "symmetry": "E", "area_percent_of_strongest": 3, "kinetic_energy_and_motion": "Y 45%, O 29%, Mo 22%"}, {"frequency_cm-1": 198, "symmetry": "B", "area_percent_of_strongest": 2, "kinetic_energy_and_motion": "Y 47%, Ti 32%, O 18%"}, {"frequency_cm-1": 212, "symmetry": "B", "area_percent_of_strongest": 4, "kinetic_energy_and_motion": "Y 66%, O 21%"}, {"frequency_cm-1": 235, "symmetry": "B", "area_percent_of_strongest": 2, "kinetic_energy_and_motion": "O 73%, Y 26%"}, {"frequency_cm-1": 241, "symmetry": "A", "area_percent_of_strongest": 10, "kinetic_energy_and_motion": "O 100%"}, {"frequency_cm-1": 242, "symmetry": "E", "area_percent_of_strongest": 3, "kinetic_energy_and_motion": "O 35%, Y 33%, Ti 32%"}, {"frequency_cm-1": 290, "symmetry": "A", "area_percent_of_strongest": 6, "kinetic_energy_and_motion": "O 100%"}, {"frequency_cm-1": 328, "symmetry": "A", "area_percent_of_strongest": 25, "kinetic_energy_and_motion": "O 100%"}, {"frequency_cm-1": 331, "symmetry": "E", "area_percent_of_strongest": 5, "kinetic_energy_and_motion": "O 81%"}, {"frequency_cm-1": 353, "symmetry": "B", "area_percent_of_strongest": 23, "kinetic_energy_and_motion": "O 87%"}, {"frequency_cm-1": 354, "symmetry": "E", "area_percent_of_strongest": "<1", "kinetic_energy_and_motion": "O 91%"}, {"frequency_cm-1": 433, "symmetry": "B", "area_percent_of_strongest": 1, "kinetic_energy_and_motion": "O 98%"}, {"frequency_cm-1": 434, "symmetry": "E", "area_percent_of_strongest": 5, "kinetic_energy_and_motion": "O 94%"}, {"frequency_cm-1": 470, "symmetry": "B", "area_percent_of_strongest": "<1", "kinetic_energy_and_motion": "O 92%"}, {"frequency_cm-1": 517, "symmetry": "A", "area_percent_of_strongest": 1, "kinetic_energy_and_motion": "O 100%"}, {"frequency_cm-1": 620, "symmetry": "E", "area_percent_of_strongest": 3, "kinetic_energy_and_motion": "O 68%, Ti 30%; stretches Ti–O"}, {"frequency_cm-1": 623, "symmetry": "B", "area_percent_of_strongest": 1, "kinetic_energy_and_motion": "O 75%, Ti 25%; stretches Ti–O"}, {"frequency_cm-1": 731, "symmetry": "A", "area_percent_of_strongest": 5, "kinetic_energy_and_motion": "O 100%; stretches Ti–O"}, {"frequency_cm-1": 780, "symmetry": "E", "area_percent_of_strongest": 5, "kinetic_energy_and_motion": "O 80%, Mo 19%; stretches Mo–O"}, {"frequency_cm-1": 804, "symmetry": "B", "area_percent_of_strongest": 4, "kinetic_energy_and_motion": "O 80%, Mo 17%; stretches Mo–O"}, {"frequency_cm-1": 882, "symmetry": "A", "area_percent_of_strongest": 100, "kinetic_energy_and_motion": "O 100%; stretches Mo–O"}], "optical_modes_by_where_symmetry_allows_them": {"Raman": "6A", "Raman and infrared": "9B + 9E"}, "mean_electronic_permittivity": 4.61}, "structure": {"cell": {"a": 5.138, "c": 11.02}, "sites": [["Y", "2a", 0, 0, 0], ["Y", "2c", 0, 0.5, 0.25], ["Ti", "2b", 0, 0, 0.5], ["Mo", "2d", 0, 0.5, 0.75], ["O", "8g", 0.1613, 0.2517, 0.834], ["O", "8g", 0.1695, 0.7467, 0.4114]], "relaxed_in": "r²SCAN", "starting_structure": "a guess, made by putting other elements into another crystal's structure, and relaxing or resizing it with learned potentials"}, "ground_state": {"method": "r²SCAN", "program": "dft", "energy_above_hull_meV_per_atom": 0, "magnetic_order": "none"}, "notes_on_the_results": {"notes": ["In the vibration at 882 cm⁻¹, with the largest move of an atom taken as 0.1 Å, the first-order changes of length include +0.10 Å for Mo–O (1.78 Å long) and −0.06 to 0.00 Å for Y–O (2.33 to 2.39 Å long, and changing most at 2.39).", "For the three strongest lines, the sites with at least 15% of the kinetic energy are: O1 (99%) in the A line at 882 cm⁻¹; O2 (58%) and O1 (42%) in the A line at 328 cm⁻¹; O2 (52%) and O1 (36%) in the B line at 353 cm⁻¹. An element's sites are numbered in the structure's order.", "With a least direct gap of only 2.83 eV in r²SCAN, the Raman strengths are rough, and in our test a gap of 1.2 eV gave ZnO the wrong strongest line. They grow fast as a gap narrows, so any error in the gap shows in them, and a laser of 2.33 eV that is near the real gap, or above it, gives other strengths, by resonance.", "Polar modes are given at their transverse frequencies, with only the Raman area that is scattered within about 15 cm⁻¹ of those. Their longitudinal and oblique waves scatter at other frequencies, up to 888 cm⁻¹, and are left out of the lines, the total and the shares.", "The remaining notes are on the crystal's structure and ground state.", "In a separate calculation of its elastic constants at 0 K, a strain lowered the structure's energy, so it came out mechanically unstable. These values are for it undistorted."]}, "run_times": {"this_property": ["r²SCAN DFPT Γ-point phonons, permittivity and Born charges with their ground state (12 atoms, 128 k-points, further k-points of its own for the field's response): 25 s on 16 vCPUs (AMD EPYC).", "r²SCAN DFPT Raman tensors and χ⁽²⁾ with their ground state (12 atoms, 5×5×5 k-mesh, further k-points of its own for the field's response): 27 s on 16 vCPUs (AMD EPYC).", "Together these used 14 vCPU-minutes."]}}